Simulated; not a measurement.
{"film": "amorphous InGaZnO₄", "defect": "one H in an oxygen vacancy", "series": "Single H atoms in oxygen vacancies in amorphous InGaZnO₄, from site to site", "method": "Plane-wave PAW DFT in our DFT code, at the one k-point (¼, ¼, ¼) and at the film's own fixed lattice. r²SCAN found the structures, with the middle of a smooth cutoff at 330 eV in the searches and then at 540 eV. HSE06, DD-PBE0 and HISS are single points at those structures, at 510 eV. DD-PBE0 has 1/ε∞ = 0.276 of exact exchange, by the film's calculated ε∞, and HISS is a double range-separated hybrid. An even number of electrons was relaxed without spin, and then tested for a lower magnetic state in r²SCAN, but in the hybrids only at saddles with a narrow gap. \"HSE06, relaxed\" is no single point, but has each structure converged again in HSE06. At each charge DFT relaxed starting structures about the site, and for a full shell that stayed there a learned potential proposed more. The lowest form at the site was taken, which needn't be the lowest in the cell. Where hops were searched, it then settled, step by step, into any lower minimum that it reaches with its electrons kept, either over less than 0.2 eV or, if that minimum is no hop away, by a way no higher than its lowest hop. Values are for the settled form unless they say otherwise. Only forms with the H on metal were searched, and a hydroxyl beside trapped electrons may lie lower. Further electrons count as the defect's if a metal within 4.2 Å of the H has a good share of them, so their trap may be a new bond beside it. Some starts at −1 moved metals or an O by 1 to 3 Å to make room for one, and how fast such a form arises is unknown. The learned potential followed up only the first round of those starts, and only where that gave a new or lower form. A hop moves an O or H by over 1.5 Å to another site, or changes what an H is bonded to. It keeps any trapped electrons at every minimum and saddle on its way, and in r²SCAN has a barrier back of at least 0.15 eV. Its barrier is r²SCAN's highest saddle over the start, with no zero-point energy or correction for images. Where it has several, those within 0.1 eV of that one were tested too, and some lower ones, as where its prefactor is large. Its rate adds the waiting time over any of them that lengthens the wait by a quarter or more in some method. An untested one may still be the slowest. A rate is along that one way, and counts no time in any minimum but the start. A hop's end may fall further. A single hop may be undone, so these aren't the activation energies of diffusion. Climbing-image nudged elastic bands (NEBs) ran towards the likeliest neighbouring minima. A saddle was sought at each hump, and any that converged was relaxed down both sides, until saddles, or NEBs with no hump, joined the two ends, or a few rounds had run. The lowest hops found are given, with each sort of end in turn. Rates are from harmonic transition-state theory with quantum modes and no thermal expansion, times Skodje and Truhlar's tunnelling factor for a parabolic barrier. A prefactor is one saddle's rate divided by exp(−barrier/kT), so it includes the zero-point energy, which the barrier leaves out. Every method's rate has r²SCAN's prefactor, in which any other mode within 15 cm⁻¹ of zero counts as 15. The modes are the whole cell's, at the lower cutoff. Structures and charges are r²SCAN's. In, Ga and Zn count as bonded to O within 2.65, 2.35 and 2.5 Å, and to H within 2.45, 2.2 and 2.25. A bond to O is broken or made if it passes that by 0.15 Å on both sides. Coordinates are in Å from the O, the vacant site, the H or the middle of two H.", "film's_making": "The film is modelled by 8 cubic, periodic and stoichiometric cells of 168 atoms, with no surface and no hydrogen of their own. A learned potential cooled each from a melt, at 10 K/ps from 1,900 to 700 K, at no pressure. r²SCAN relaxed the cells to zero pressure, though a cube keeps a shear stress of about 1 GPa, and aged them: it put a vacancy (neutral, and +2) or a proton at each O, or a hydride beside each metal atom, relaxed, undid that and relaxed again, and kept any form that was over 0.04 eV lower with no O–O or metal–metal bond. A wider search can still find lower ones. A sputtered or ALD film isn't made so, and its structure may differ.", "known_errors": "At 34 sites r²SCAN's search was repeated with twice the effort and another seed. Of their 50 lowest barriers, 37 stayed within 0.05 eV. The rest moved by a median of 24%, and three several-fold, mostly as the defect began in another form. At the full cutoff and with opposite finite differences, 12 hops' r²SCAN prefactors moved by 0.08 of a decade (root mean square; 20%), but the harmonic approximation itself wasn't tested. Converged again in cells eight times as large, in r²SCAN at the lower cutoff, 61 barriers moved by 0.10 eV (root mean square; 12% of their mean), and most where the defect rearranges the film widely. Nine more had saddles whose filled level lay over r²SCAN's conduction edge or within 0.3 eV of it, and at least four of those ionised. Even with their electrons kept at the defect, the nine fell by 25% on average (17% in HSE06 at those structures), and two by over 75%. At the same structures, 31 r²SCAN barriers differed in VASP by 0.05 eV (root mean square; 6%). Against the RPA at the same structures, 36 barriers of defects with H were on average 12% lower in r²SCAN, and 7 to 8% in HSE06 and DD-PBE0, while HISS's scattered by 12%. For 24 of bare vacancies, the root mean square difference was 5% in HSE06 and DD-PBE0, 10% in r²SCAN and 14% in HISS.", "lab_check": "We found no measured barrier or rate that is known to be this defect's, so these values are unchecked. Models of films' anneals and transistors' drift that were built on like calculations have missed their tests against measurements.", "cell": {"atoms": "In24 Ga24 Zn24 O96", "side_Å": 12.75, "film's_density_g/cm³": 5.84}, "site": "cell 6, site 119 (In3Zn), an O that was chosen at random, apart from its cell's others", "charges": [{"charge": "+1", "start": {"vacant_O_site_in_the_perfect_film": {"its_metals_(and_how_many_O_each_has)": "Zn at 1.91 Å (4 O), In at 2.16 Å (6 O), In at 2.16 Å (6 O), In at 2.29 Å (6 O)", "Bader_charge_e": -1.3, "electron's_potential_energy_over_the_mean_at_O_eV": 0.02}, "hydrogen_is": "H on metal", "hydrogen": [{"nearest_O_Å": 2.629, "its_metals": "Zn at 1.63 Å (3 O), In at 2.09 Å (5 O), In at 2.44 Å (5 O)", "Bader_charge_e": -0.48}]}, "search": "36 relaxations at neighbouring places, 24 NEBs and 25 saddles", "hops": [{"hop": "from H on metal to a hydroxyl", "saddles_on_the_way": 1, "H_moves_Å": [1.88], "film's_change": {"furthest_move": "Zn by 1.39 Å", "move_over_0.5_Å": "1 Zn, 1 In and 1 O", "bonds_broken": "1 In–O, 1 Ga–O and 1 Zn–O", "bonds_made": "1 In–O and 1 Zn–O"}, "saddle": {"its_unstable_mode_moves_most": "H", "hydrogen": [{"nearest_O_Å": 1.362, "next_O_Å": 2.69, "between_those_O_Å": 3.11, "nearest_O's_metals": "Zn at 2.03 Å (4 O), In at 2.24 Å (6 O), Ga at 2.25 Å (6 O), In at 2.32 Å (5 O)", "its_metals": "Zn at 1.83 Å (3 O), In at 2.41 Å (5 O), In at 2.41 Å (5 O)", "Bader_charge_e": 0.04}], "atoms_within_3.5_Å_of_the_moving_H_xyz": "H 0.00 0.00 0.00; O -0.48 -1.22 -0.39; Zn 1.09 0.79 1.23; In 0.84 -0.57 -2.19; In -0.58 2.29 -0.48; Zn 0.14 -1.97 1.40; O 1.86 -1.03 1.64; O -2.32 1.16 -0.76; In -2.61 -0.79 0.18; O -0.36 1.16 -2.49; O -1.69 -1.40 2.10; O 2.38 -1.59 -1.37; O 0.25 1.08 2.97; Ga 3.14 -1.36 0.30; Ga -2.14 0.53 -2.71", "imaginary_wavenumber_cm⁻¹": 1304}, "end": {"hydrogen_is": "a hydroxyl", "hydrogen": [{"nearest_O_Å": 0.975, "next_O_Å": 2.72, "between_those_O_Å": 3.48, "nearest_O's_metals": "Ga at 2.01 Å (5 O), Zn at 2.05 Å (4 O), In at 2.24 Å (6 O)", "Bader_charge_e": 0.54}], "trapped_electrons": {"of_the_highest_filled_level": "Zn with 3 O has 22% (and gains 0.59 e), In with 5 O has 14% (and gains 0.48 e)", "closest_of_those_metals": "Zn–In at 2.66 Å, against 3.34 in the perfect film"}}, "end_over_the_start_eV": {"r²SCAN": 0.79, "HSE06": 0.85, "DD-PBE0": 0.9, "HISS": 1.11, "HSE06, relaxed": 0.85}, "barrier_eV": {"r²SCAN": 1.33, "HSE06": 1.41, "DD-PBE0": 1.46, "HISS": 1.69, "HSE06, relaxed": 1.41}, "barrier's_range_across_methods": {"eV": 0.36, "percent_of_their_mean": 25}, "zero-point_change_eV": -0.09, "rates": {"100 °C": {"prefactor_THz": 1200.0, "log10_of_the_rate_per_second": {"r²SCAN": -2.9, "HSE06": -4.0, "DD-PBE0": -4.7, "HISS": -7.8, "HSE06, relaxed": -3.9}, "range_in_decades": 4.9, "H's_rate_over_D's": 3.9}, "250 °C": {"prefactor_THz": 340.0, "log10_of_the_rate_per_second": {"r²SCAN": 1.7, "HSE06": 0.9, "DD-PBE0": 0.5, "HISS": -1.8, "HSE06, relaxed": 1.0}, "range_in_decades": 3.5, "H's_rate_over_D's": 2.2}, "400 °C": {"prefactor_THz": 210.0, "log10_of_the_rate_per_second": {"r²SCAN": 4.4, "HSE06": 3.8, "DD-PBE0": 3.4, "HISS": 1.7, "HSE06, relaxed": 3.8}, "range_in_decades": 2.7, "H's_rate_over_D's": 1.8}}}, {"hop": "from H on metal to a hydroxyl", "saddles_on_the_way": 1, "H_moves_Å": [2.64], "film's_change": {"furthest_move": "Zn by 0.42 Å", "bonds_broken": "1 Zn–O"}, "saddle": {"its_unstable_mode_moves_most": "H", "hydrogen": [{"nearest_O_Å": 1.389, "next_O_Å": 2.47, "between_those_O_Å": 3.02, "nearest_O's_metals": "Ga at 1.88 Å (4 O), Zn at 2.06 Å (5 O), In at 2.29 Å (5 O)", "its_metals": "Zn at 1.72 Å (3 O), In at 1.92 Å (5 O)", "Bader_charge_e": -0.04}], "atoms_within_3.5_Å_of_the_moving_H_xyz": "H 0.00 0.00 0.00; O -0.72 1.13 0.36; Zn 0.76 -1.50 0.37; In -1.00 0.04 -1.64; Ga -0.51 0.54 2.13; O -0.17 -1.25 2.12; O 2.51 -0.39 0.42; O 0.67 1.10 -2.41; In 2.43 0.45 -1.47; Zn 0.46 2.80 0.59; O 1.10 1.37 2.41; O 2.33 2.29 -0.12; Ga 2.72 1.26 1.51; O -2.68 -1.16 -1.72", "imaginary_wavenumber_cm⁻¹": 1186}, "end": {"hydrogen_is": "a hydroxyl", "hydrogen": [{"nearest_O_Å": 0.971, "next_O_Å": 2.42, "between_those_O_Å": 3.07, "nearest_O's_metals": "Ga at 1.91 Å (4 O), Zn at 2.16 Å (4 O), In at 2.51 Å (5 O)", "Bader_charge_e": 0.53}], "trapped_electrons": {"of_the_highest_filled_level": "Zn with 3 O has 21% (and gains 0.52 e), In with 5 O has 16% (and gains 0.57 e)", "closest_of_those_metals": "Zn–In at 2.70 Å, against 3.34 in the perfect film"}}, "end_over_the_start_eV": {"r²SCAN": 0.97, "HSE06": 0.9, "DD-PBE0": 0.94, "HISS": 1.12, "HSE06, relaxed": 0.9}, "barrier_eV": {"r²SCAN": 1.8, "HSE06": 1.88, "DD-PBE0": 1.93, "HISS": 2.15, "HSE06, relaxed": 1.87}, "barrier's_range_across_methods": {"eV": 0.35, "percent_of_their_mean": 18}, "zero-point_change_eV": -0.05, "rates": {"100 °C": {"prefactor_THz": 230.0, "log10_of_the_rate_per_second": {"r²SCAN": -10.0, "HSE06": -11.0, "DD-PBE0": -11.7, "HISS": -14.7, "HSE06, relaxed": -11.0}, "range_in_decades": 4.7, "H's_rate_over_D's": 2.8}, "250 °C": {"prefactor_THz": 100.0, "log10_of_the_rate_per_second": {"r²SCAN": -3.3, "HSE06": -4.1, "DD-PBE0": -4.6, "HISS": -6.7, "HSE06, relaxed": -4.0}, "range_in_decades": 3.4, "H's_rate_over_D's": 1.9}, "400 °C": {"prefactor_THz": 77.0, "log10_of_the_rate_per_second": {"r²SCAN": 0.4, "HSE06": -0.2, "DD-PBE0": -0.6, "HISS": -2.2, "HSE06, relaxed": -0.1}, "range_in_decades": 2.6, "H's_rate_over_D's": 1.6}}}, {"hop": "H moves among the metals", "saddles_on_the_way": 2, "H_moves_Å": [3.11], "film's_change": {"furthest_move": "O by 2.43 Å", "move_over_0.5_Å": "3 O and 1 Ga", "bonds_broken": "3 Zn–O", "bonds_made": "2 In–O and 1 Zn–O"}, "saddle": {"its_unstable_mode_moves_most": "H", "hydrogen": [{"nearest_O_Å": 2.345, "its_metals": "Zn at 1.58 Å (3 O), Zn at 2.16 Å (3 O)", "Bader_charge_e": -0.37}], "atoms_within_3.5_Å_of_the_moving_H_xyz": "H 0.00 0.00 0.00; Zn 0.29 -0.93 -1.24; Zn 1.33 1.56 -0.68; O 0.15 2.27 0.56; O -2.33 -0.32 -0.40; O 2.19 -0.10 -0.96; O -0.74 0.72 2.66; O 1.56 -1.44 1.97; Zn 2.73 -0.27 0.95; In -2.54 0.91 1.26; Zn 0.89 1.77 2.23; Ga -0.28 -1.10 2.76; O -0.94 -2.39 1.58; O -0.56 -0.40 -2.96; O 0.86 -2.83 -1.14; Zn -2.35 -2.16 0.07", "imaginary_wavenumber_cm⁻¹": 126}, "end": {"hydrogen_is": "H on metal", "hydrogen": [{"nearest_O_Å": 2.737, "its_metals": "Zn at 1.76 Å (3 O), Zn at 1.79 Å (3 O), Zn at 1.89 Å (3 O)", "Bader_charge_e": -0.46}]}, "end_over_the_start_eV": {"r²SCAN": 1.25, "HSE06": 1.41, "DD-PBE0": 1.45, "HISS": 1.63, "HSE06, relaxed": 1.4}, "barrier_eV": {"r²SCAN": 2.67, "HSE06": 2.73, "DD-PBE0": 2.75, "HISS": 2.85, "HSE06, relaxed": 2.72}, "barrier's_range_across_methods": {"eV": 0.18, "percent_of_their_mean": 7}, "zero-point_change_eV": -0.01, "other_saddles_that_slow_it": [{"over_r²SCAN's_highest_eV": {"r²SCAN": -0.02, "HSE06": -0.04, "DD-PBE0": -0.03, "HISS": 0.03}, "imaginary_wavenumber_cm⁻¹": 37, "zero-point_change_eV": -0.02, "prefactor_THz": {"100 °C": 22.0, "250 °C": 22.0, "400 °C": 21.0}}], "rates": {"100 °C": {"prefactor_THz": 24.0, "log10_of_the_rate_per_second": {"r²SCAN": -23.0, "HSE06": -23.6, "DD-PBE0": -23.9, "HISS": -25.7, "HSE06, relaxed": -23.4}, "range_in_decades": 2.8, "H's_rate_over_D's": 1.1}, "250 °C": {"prefactor_THz": 27.0, "log10_of_the_rate_per_second": {"r²SCAN": -12.6, "HSE06": -13.0, "DD-PBE0": -13.3, "HISS": -14.6, "HSE06, relaxed": -12.9}, "range_in_decades": 2.0, "H's_rate_over_D's": 1.1}, "400 °C": {"prefactor_THz": 29.0, "log10_of_the_rate_per_second": {"r²SCAN": -6.9, "HSE06": -7.2, "DD-PBE0": -7.4, "HISS": -8.4, "HSE06, relaxed": -7.1}, "range_in_decades": 1.5, "H's_rate_over_D's": 1.1}}, "notes": ["Its rates, and H's over D's (in r²SCAN), count the other saddle given too, while the barrier and the prefactor beside them are those of r²SCAN's highest alone. A height over it is from single points at both saddles, as the search left them, with spin tested only at a narrow gap. Relaxed HSE06 takes HSE06's."]}]}], "note_on_the_runs": "A run of rough relaxations has up to four, with the time of all and the steps of the longest.", "run_times": ["rough r²SCAN relaxations of a search, in our DFT code, 9 runs (168 atoms): 256 to 450 s each on 8 vCPUs (AMD EPYC).", "rough r²SCAN bands, with their saddles and descents, in our DFT code, 24 runs (168 atoms): 137 to 1,623 s each on 8 vCPUs (AMD EPYC, Intel Xeon).", "r²SCAN saddle search and single point, in our DFT code, 3 runs (168 atoms): 237 to 275 s each on 8 vCPUs (AMD EPYC).", "single points in HSE06, DD-PBE0, HISS, with the search for lower states, in our DFT code, 6 runs (168 atoms): 37 to 51 s each on one H200.", "HSE06 saddle search and single point, in our DFT code, 3 runs (168 atoms): 26 s each on one H200.", "r²SCAN relaxation and single point, in our DFT code, 3 runs (168 atoms): 205 to 348 s each on 8 vCPUs (AMD EPYC, Intel Xeon).", "HSE06 relaxation and single point, in our DFT code, 3 runs (168 atoms): 22 to 28 s each on one H200.", "the whole cell's rough r²SCAN force constants, by finite differences, in our DFT code, 4 runs (168 atoms): 167 to 204 s each on one H200.", "the whole cell's rough r²SCAN force constants, by finite differences, in our DFT code (168 atoms): 173 s on one H100.", "single points in r²SCAN, HSE06, DD-PBE0, HISS, with the search for lower states, in our DFT code, 2 runs (168 atoms): 46 to 55 s each on one H100."]}